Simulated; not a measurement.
{"material": "I4₁md NbAs(001) on I4₁/amd TiO₂(112)", "family": "metals on semiconductors and insulators", "design": {"substrate": "TiO2 I4_1/amd", "film": "NbAs", "fit": 1}, "method": "One abrupt interface between two stoichiometric slabs in vacuum, at 0 K, with the film strained to the substrate. The bulk runs that line the slabs up are on that build too, but HSE06's edges are from an earlier one, and keep the places that they have there against the middle of r²SCAN+rVV10's gap. Indices are on the axes of each space group's standard setting. Each crystal was relaxed beforehand in r²SCAN+rVV10 in VASP. The learned potential PET-MAD ranked its faces and endings, and with D3 chose the arrangement, and but for magnetic metals and some other magnets set the film's thinning and inner displacements and each slab's far face, which DFT holds as they are. On earlier builds of our DFT code (PAW, 480 eV, dipole correction), r²SCAN+rVV10 first relaxed up to 6 Å on each side of the interface, and the same atoms of each slab alone, for up to three pairs of endings. The reported pair is the one that then had the highest work of separation less the cost of its two cuts, which is the potential's. The (001) of NbAs is cut with its metal outermost. Wherever its bare slab's outer plane isn't yet wholly of As, the method starts that slab again with its outer bilayer slid and turned over, so that each Nb lies over an atom of As in the next bilayer, and each As over one of Nb. The film is then joined to the substrate again. PET-MAD, with D3, tries 48 placings of the two relaxed slabs as rigid bodies, and r²SCAN+rVV10 relaxes the best. That cell ends 0.26 J/m² above the first, so the first is reported. In the reported joined cell, NbAs's outer plane is still wholly of Nb. The other bare slab is the search's own, and may not be its lowest. Band edges are those of the unstrained bulk crystals in HSE06, plus any spin–orbit shift, lined up by the atoms' potentials in each slab's middle, and followed to the interface along any field there.", "check_against_measurements": {"summary": "The barriers were compared with published measurements on 249 pairs, whatever face was measured and with a pair's two barriers related by its measured gap, and were 0.45 eV off for electrons and 0.53 for holes (root mean square), with the largest misses on wide gaps. Their differences between two substrates under one metal beat predicting none, though for electrons only narrowly without the gaps of over 5 eV, but those between two metals on one substrate didn't: they were 0.44 eV off against 0.38, though 70% of those measured at 0.2 eV or more had the right sign. The works were compared with those of 62 pairs, mostly from liquid drops on ceramics or glass and then raised by 28% (the median by which the solid metals' calculated surface energies exceed their liquids' measured surface tensions), and were 0.76 J/m² too high on average, most of all on nitrides, SiC and diamond, and their differences were worse than predicting none (1.04 against 0.54 J/m²). The dipole is unchecked. Where two metals' barriers were calculated to differ by 0.65 eV or more, the measured difference was typically a third of that, so a ranking of metals is the calculation's, and may not hold in real contacts. The 25 electron barriers that were calculated at 0.6 eV or less, with 1.5 eV or more for holes, were 0.5 eV too low on average. About a fifth of the library was added after this comparison: most of its magnets, ordered alloys and semimetals, every crystal of over 24 atoms, and those with Pr, Nd or a noble gas. Eleven electron barriers with those metals, seven of them Cr's, were then 0.77 eV off, or 0.43 without Cr on BN, which was 2.2 eV too low. Three more were stopped unfinished.", "properties": {"electron barrier": {"bar": "missed, with an error in a change of substrate of 0.63 eV, against a bar of 0.40 and 1.31 for predicting no change", "least_change_taken_as_resolved": "0.65 eV"}, "hole barrier": {"bar": "missed, with an error in a change of substrate of 0.80 eV, against a bar of 0.40 and 1.71 for predicting no change", "least_change_taken_as_resolved": "0.8 eV"}}, "failed": {"a barrier's change between two metals on one substrate": "an error of 0.44 eV, against a bar of 0.40 and 0.38 for predicting no change", "work of separation": "an error in a change of 1.04 J/m², against a bar of 0.45 and 0.54 for predicting no change"}}, "known_limit": "Against measurements of liquid metals on crystals with a gap, this method's works of separation did worse than predicting no change. They are those of ideal, clean faces, and can be many times the measured ones, above all on diamond, SiC and nitrides. Our DFT code often warns that a k-mesh, which is shifted off Γ, lacks the crystal's symmetry. For 107 bulk crystals with that warning, the HSE06 gaps were within 0.1 eV of VASP's. Its effect on the slabs is untested.", "warnings": ["Nothing tests how far the two crystals would react in time, or whether this interface could be grown. Other faces, endings or oxygen contents can give very different values."], "caution": "Some of these results are doubtful; see the notes after them.", "substrate": {"formula": "TiO2", "space_group": "I4_1/amd", "lattice_lengths_A": [3.785, 3.785, 9.516], "face": "(112)", "cells_in_the_ending": 1, "outer_planes_before_relaxing": "O₂, Ti₂ at 1.0 Å, O₂ at 1.9 Å, O₂ at 2.3 Å", "on_the_relaxed_bare_face": "each element's outermost atom lies at a depth of 0.0 Å for O and 1.0 Å for Ti", "hse06_gap_eV": 3.59, "r2scan_rvv10_gap_without_spin_orbit_coupling_eV": 2.47, "spin_orbit_coupling_included": false, "bare_ionisation_energy_eV": 8.73, "bare_electron_affinity_eV": 5.13}, "film": {"formula": "NbAs", "space_group": "I4_1md", "lattice_lengths_A": [3.454, 3.454, 11.718], "face": "(001)", "cells_in_the_ending": 1, "outer_planes_before_relaxing": "Nb, As at 1.0 Å, Nb at 2.9 Å", "on_the_relaxed_bare_face": "each element's outermost atom lies at a depth of 0.0 Å for As and 1.0 Å for Nb", "note": "The lattice lengths are the unstrained crystal's, and the bare levels the strained film's.", "bare_work_function_eV": 4.41}, "fit": "5 cells of NbAs(001) on 2 of TiO₂(112), with [120] along [3-1-1], in 58.5 Å² and 136 atoms; the film is strained by +0.0% and −2.0% in the plane and +1.2% along its normal", "values": {"electron_barrier_eV": 0.21, "hole_barrier_eV": 3.38, "work_of_separation_J_per_m2": 0.56, "shortest_distance_across_A": 2.09, "interface_dipole_eV": -0.94}, "standard_errors": {"electron_barrier_eV": 0.2, "hole_barrier_eV": 0.2, "interface_dipole_eV": 0.2}, "definitions": {"electron_barrier_eV": "The substrate's conduction edge less the Fermi level.", "hole_barrier_eV": "The Fermi level less the substrate's valence edge.", "work_of_separation_J_per_m2": "The energy to part the interface into two relaxed slabs, with the film still strained.", "shortest_distance_across_A": "The shortest distance between an atom of the substrate and one of the film.", "interface_dipole_eV": "How far joining raises the film's levels against the substrate's, from where a common vacuum level puts them.", "standard_errors": "Rough allowances for tied endings, a field in a slab, charge in r²SCAN's bands or a semimetal's gap on the k-mesh. They aren't statistical, and leave out the method's own error."}, "search": ["the learned potential PET-MAD, with D3's dispersion, relaxed 32 placings, and has a work of separation of 2.51 J/m² for this one, against its own bare slabs", "TiO₂ ends, before relaxing and in one cell of its face, in O₂, Ti₂ at 1.0 Å, O₂ at 1.9 Å, O₂ at 2.3 Å", "NbAs ends, before relaxing and in one cell of its face, in Nb, As at 1.0 Å, Nb at 2.9 Å"], "other_endings": [], "bonding": "shortest distance across 2.09 Å (Nb–O, the film's atom first); contacts within 1.17 times their covalent radii and 0.7 Å of both atoms' shortest: Nb–O 13.7 per nm² at 2.09–2.33 Å, Nb–Ti 3.4 per nm² at 2.72–2.75 Å", "structure": {"cell_A": [[5.353, 5.459, 0.0], [-5.353, 5.459, 0.0], [0.0, 0.0, 43.2]], "symbols": "O O Ti Ti O O O O Ti Ti O O O O Ti Ti O O O O Ti Ti O O O O Ti Ti O O O O Ti Ti O O O O Ti Ti O O O O Ti Ti O O O O Ti Ti O O O O Ti Ti O O O O Ti Ti O O O O Ti Ti O O O O Ti Ti O O O O Ti Ti O O O O Ti Ti O O O O Ti Ti O O As Nb As Nb As Nb As Nb As Nb As Nb As Nb As Nb As Nb As Nb As Nb As Nb As Nb As Nb As Nb As Nb As Nb As Nb As Nb As Nb", "substrate_atoms": 96, "positions_from_the_learned_potential_A": [[4.09, 4.95, 6.79], [-0.08, 7.68, 6.79], [-1.13, 6.46, 7.78], [-0.22, 9.19, 7.78], [0.07, 0.15, 8.77], [-1.41, 8.34, 8.77], [1.33, 3.52, 9.03], [-2.67, 6.24, 9.03], [1.42, 5.18, 10.05], [-2.76, 7.91, 10.06], [2.69, 4.19, 11.02], [1.33, 1.46, 11.02], [-1.36, 7.58, 11.41], [0.02, 10.31, 11.41], [-1.34, 9.29, 12.37], [-0.0, 6.56, 12.37], [0.0, 8.29, 13.34], [-1.34, 5.56, 13.34], [-4.01, 6.25, 13.73], [2.68, 3.52, 13.73], [1.34, 2.52, 14.7], [2.68, 5.25, 14.7], [-2.68, 6.98, 15.68], [1.34, 4.25, 15.68], [4.01, 4.94, 16.06], [0.0, 7.67, 16.06], [-1.34, 6.67, 17.04], [0.0, 9.4, 17.04], [0.0, 5.67, 18.01], [-1.34, 8.4, 18.01], [1.34, 3.62, 18.4], [-2.68, 6.35, 18.4], [1.34, 5.35, 19.37], [-2.68, 8.08, 19.37], [2.7, 4.35, 20.34], [1.32, 1.62, 20.37], [-1.35, 7.74, 20.75], [0.0, 10.46, 20.76], [-1.32, 9.47, 21.64], [0.01, 6.72, 21.72], [-0.11, 8.42, 22.77], [-1.24, 5.68, 22.79], [-4.01, 6.39, 23.06], [2.63, 3.71, 22.97], [1.44, 2.74, 23.87], [2.75, 5.46, 24.09], [-2.84, 7.23, 25.11], [1.31, 4.27, 25.08], [-1.26, 4.95, 6.79], [-0.08, 2.22, 6.79], [4.23, 6.46, 7.78], [-0.22, 3.73, 7.78], [0.07, 5.61, 8.77], [-1.41, 2.88, 8.77], [1.33, 8.97, 9.03], [2.68, 6.24, 9.03], [-3.93, 5.18, 10.05], [2.59, 7.91, 10.06], [-2.67, 4.19, 11.02], [1.33, 6.92, 11.02], [-1.36, 2.12, 11.41], [0.02, 4.85, 11.41], [-1.34, 3.83, 12.37], [-0.0, 1.1, 12.37], [-0.0, 2.83, 13.34], [4.01, 5.56, 13.34], [1.34, 6.25, 13.73], [-2.68, 3.52, 13.73], [1.34, 7.98, 14.7], [-2.68, 5.25, 14.7], [2.68, 6.98, 15.68], [-4.01, 4.25, 15.68], [-1.34, 4.94, 16.06], [-0.0, 2.21, 16.06], [4.01, 6.67, 17.04], [0.0, 3.94, 17.04], [-0.0, 0.21, 18.01], [-1.34, 2.94, 18.01], [1.34, 9.08, 18.4], [2.68, 6.35, 18.4], [-4.01, 5.35, 19.37], [2.68, 8.08, 19.37], [-2.65, 4.35, 20.34], [1.32, 7.07, 20.36], [-1.35, 2.26, 20.75], [0.02, 5.0, 20.75], [-1.31, 4.02, 21.67], [-0.02, 1.29, 21.69], [-0.1, 2.94, 22.77], [4.09, 5.68, 22.81], [1.36, 6.4, 23.06], [-2.68, 3.71, 22.99], [1.37, 8.17, 23.85], [-2.71, 5.41, 23.98], [2.57, 7.16, 25.11], [-3.9, 4.24, 25.12], [-2.86, 7.37, 36.41], [1.42, 4.09, 35.46], [3.03, 3.55, 33.46], [0.89, 2.46, 32.46], [1.44, 4.09, 30.52], [-2.84, 7.38, 29.49], [-1.16, 6.87, 27.49], [-3.38, 5.71, 26.58], [0.35, 6.27, 36.41], [-0.72, 8.46, 35.46], [0.89, 7.92, 33.46], [-1.25, 6.83, 32.46], [-0.72, 8.46, 30.52], [0.33, 6.28, 29.55], [1.93, 5.71, 27.67], [-0.12, 4.67, 26.62], [-3.93, 4.09, 36.41], [0.35, 0.82, 35.46], [-3.39, 5.73, 33.46], [-0.18, 10.1, 32.46], [0.38, 0.82, 30.51], [-3.94, 4.09, 29.51], [-2.23, 3.61, 27.6], [1.05, 7.96, 26.59], [-0.72, 3.0, 36.41], [-1.79, 5.18, 35.46], [-0.18, 4.64, 33.46], [-2.32, 3.55, 32.46], [-1.82, 5.19, 30.51], [-0.71, 3.01, 29.55], [0.81, 2.41, 27.55], [3.97, 6.77, 26.63], [3.56, 5.18, 36.41], [2.5, 7.37, 35.46], [-1.25, 1.36, 33.46], [1.96, 5.73, 32.46], [2.49, 7.38, 30.51], [3.58, 5.18, 29.54], [-0.26, 10.07, 27.5], [2.92, 3.56, 26.51]], "relaxed_positions_A": [[4.09, 4.95, 6.79], [-0.08, 7.68, 6.79], [-1.13, 6.46, 7.78], [-0.22, 9.19, 7.78], [0.07, 0.15, 8.77], [-1.41, 8.34, 8.77], [1.33, 3.52, 9.03], [-2.67, 6.24, 9.03], [1.42, 5.18, 10.05], [-2.76, 7.91, 10.06], [2.69, 4.19, 11.02], [1.33, 1.46, 11.02], [-1.36, 7.58, 11.41], [0.02, 10.31, 11.41], [-1.34, 9.29, 12.37], [0.0, 6.56, 12.37], [0.0, 8.29, 13.34], [-1.34, 5.56, 13.34], [-4.01, 6.25, 13.73], [2.68, 3.52, 13.73], [1.34, 2.52, 14.7], [2.68, 5.25, 14.7], [-2.68, 6.98, 15.68], [1.34, 4.25, 15.68], [4.01, 4.94, 16.06], [0.0, 7.67, 16.06], [-1.34, 6.67, 17.04], [0.0, 9.4, 17.04], [0.0, 5.67, 18.01], [-1.34, 8.4, 18.01], [1.34, 3.62, 18.4], [-2.68, 6.35, 18.4], [1.34, 5.35, 19.37], [-2.68, 8.08, 19.37], [2.68, 4.35, 20.36], [1.34, 1.61, 20.37], [-1.36, 7.74, 20.76], [0.0, 10.47, 20.76], [-1.34, 9.49, 21.68], [-0.02, 6.75, 21.69], [-0.1, 8.44, 22.76], [-1.25, 5.7, 22.8], [-4.03, 6.4, 23.1], [2.64, 3.72, 23.04], [1.4, 2.71, 23.92], [2.67, 5.46, 24.03], [-2.82, 7.24, 25.15], [1.44, 4.29, 25.13], [-1.26, 4.95, 6.79], [-0.08, 2.22, 6.79], [4.23, 6.46, 7.78], [-0.22, 3.73, 7.78], [0.07, 5.61, 8.77], [-1.41, 2.88, 8.77], [1.33, 8.97, 9.03], [2.68, 6.24, 9.03], [-3.93, 5.18, 10.05], [2.59, 7.91, 10.06], [-2.67, 4.19, 11.02], [1.33, 6.92, 11.02], [-1.36, 2.12, 11.41], [0.02, 4.85, 11.41], [-1.34, 3.83, 12.37], [0.0, 1.1, 12.37], [0.0, 2.83, 13.34], [4.01, 5.56, 13.34], [1.34, 6.25, 13.73], [-2.68, 3.52, 13.73], [1.34, 7.98, 14.7], [-2.68, 5.25, 14.7], [2.68, 6.98, 15.68], [-4.01, 4.25, 15.68], [-1.34, 4.94, 16.06], [0.0, 2.21, 16.06], [4.01, 6.67, 17.04], [0.0, 3.94, 17.04], [0.0, 0.21, 18.01], [-1.34, 2.94, 18.01], [1.34, 9.08, 18.4], [2.68, 6.35, 18.4], [-4.01, 5.35, 19.37], [2.68, 8.08, 19.37], [-2.66, 4.35, 20.34], [1.33, 7.08, 20.37], [-1.34, 2.28, 20.75], [0.0, 5.02, 20.75], [-1.31, 4.03, 21.67], [-0.02, 1.28, 21.69], [-0.07, 2.97, 22.76], [4.08, 5.71, 22.8], [1.33, 6.39, 23.06], [-2.69, 3.71, 22.98], [1.39, 8.14, 23.86], [-2.71, 5.38, 23.96], [2.68, 7.17, 25.08], [-3.87, 4.21, 25.15], [-2.78, 7.37, 36.46], [1.51, 4.09, 35.51], [3.11, 3.55, 33.5], [0.97, 2.46, 32.51], [1.52, 4.09, 30.55], [-2.76, 7.38, 29.51], [-1.06, 6.87, 27.49], [-3.28, 5.66, 26.61], [0.43, 6.27, 36.46], [-0.63, 8.46, 35.51], [0.97, 7.92, 33.5], [-1.17, 6.82, 32.51], [-0.64, 8.46, 30.55], [0.41, 6.28, 29.57], [2.01, 5.73, 27.67], [-0.05, 4.67, 26.59], [-3.85, 4.09, 36.46], [0.44, 0.81, 35.51], [-3.31, 5.73, 33.5], [-0.1, 10.1, 32.51], [0.46, 0.8, 30.54], [-3.86, 4.09, 29.52], [-2.11, 3.59, 27.61], [1.13, 8.0, 26.59], [-0.64, 3.0, 36.46], [-1.7, 5.18, 35.51], [-0.1, 4.64, 33.5], [-2.24, 3.55, 32.51], [-1.73, 5.19, 30.54], [-0.62, 2.99, 29.58], [0.87, 2.39, 27.57], [4.06, 6.77, 26.59], [3.65, 5.18, 36.46], [2.58, 7.37, 35.51], [-1.17, 1.36, 33.5], [2.04, 5.73, 32.51], [2.57, 7.38, 30.55], [3.66, 5.19, 29.56], [-0.19, 10.09, 27.52], [3.0, 3.55, 26.54]], "largest_force_eV_per_A": 0.039}, "notes_on_the_results": {"warnings": ["The Fermi level has reached r²SCAN's own conduction band, whose carriers hold it back, so the barriers are less sure. The edges are read just behind the relaxed atoms.", "Alone, the slab of NbAs has rearranged, moving an atom of Nb by 2.1 Å. Its bare levels are that slab's, and the work is measured against it.", "The new slab is one more start, and not a search of the face's reconstructions, and the second joined cell is one more placing. A lower joined cell would have a higher work, and could have another line-up and dipole. The comparison with measurements had each search's own bare slabs and joined cell, so it doesn't test a work that is found this way."]}, "run_times": ["structure search with the learned potential PET-MAD and D3 (136 atoms): 286 s on 16 vCPUs (AMD EPYC).", "r²SCAN+rVV10 potentials and edges of a bulk crystal in our DFT code (6 atoms): 7 s on 16 vCPUs (Intel Xeon).", "HSE06 band edges of a bulk crystal in our DFT code (6 atoms): 8 s on 16 vCPUs (AMD EPYC).", "r²SCAN+rVV10 relaxation of a slab in our DFT code, 3 runs (40 to 136 atoms): 47 to 299 s each on 16 vCPUs (AMD EPYC).", "r²SCAN+rVV10 single point of a slab in our DFT code, 3 runs (40 to 136 atoms): 27 to 173 s each on 16 vCPUs (AMD EPYC).", "r²SCAN+rVV10 single point of a slab in our DFT code, 3 runs (96 to 136 atoms): 53 to 285 s each on 16 vCPUs (AMD EPYC, Intel Xeon).", "r²SCAN+rVV10 single point of a slab in our DFT code, 2 runs (40 atoms): 104 to 105 s each on 8 vCPUs (Intel Xeon).", "potentials and band edges of a bulk crystal in our DFT code, in r²SCAN+rVV10 (6 atoms): 8 s on 16 vCPUs (Intel Xeon).", "r²SCAN+rVV10 relaxation of a slab in our DFT code (40 atoms): 65 s on 8 vCPUs (AMD EPYC).", "search of a film's placings with the learned potential PET-MAD and D3 (136 atoms): 55 s on 16 vCPUs (Intel Xeon).", "r²SCAN+rVV10 relaxation of a slab in our DFT code (136 atoms): 140 s on 16 vCPUs (AMD EPYC).", "HSE06 band edges of TiO₂, at listed points and over the zone, in our DFT code (6 atoms): 12 s on 16 vCPUs (AMD EPYC)."]}